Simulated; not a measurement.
{"material": "Fm-3m YN(100) on F-43m ZnSe(100)", "family": "junctions of semiconductors and insulators", "design": {"substrate": "ZnSe", "film": "YN", "fit": 1}, "method": "One abrupt interface between two stoichiometric slabs in vacuum, at 0 K, with the film strained to the substrate. Indices are on the axes of each space group's standard setting. Each crystal was relaxed beforehand in r²SCAN+rVV10 in VASP. The learned potential PET-MAD ranked its faces and endings, and with D3 chose the arrangement, and but for magnetic metals and some other magnets set the film's thinning and inner displacements and each slab's far face, which DFT holds as they are. r²SCAN+rVV10 in our DFT code (PAW, 480 eV, dipole correction) relaxed up to 6 Å on each side of the interface, and the same atoms of each slab alone, for up to three pairs of endings. The values are those of the pair with the highest work of separation less the cost of its two cuts, which is the potential's less what the bare slabs gain in DFT. Band edges are those of the unstrained bulk crystals in HSE06, plus any spin–orbit shift from r²SCAN in VASP, lined up by the atoms' potentials in each slab's middle, and followed to the interface along any field there.", "check_against_measurements": {"summary": "The valence offsets were compared with published measurements on 103 pairs, whatever face was measured, and the conduction offsets on 40, many of them derived from measured gaps. They were 0.91 and 0.93 eV off (root mean square). Half of the valence offsets were within 0.38 eV, but 19 missed by over 1 eV, and the worst by 3.9 eV. Sorted afterwards, those with a face that is said to be made neutral by a partly filled plane, or with a warning of a field, did no better than predicting no change, and those with a gap of over 6 eV were about 1.2 eV off. The work and the dipole are unchecked. About a fifth of the library was added after this comparison: most of its magnets, ordered alloys and semimetals, every crystal of over 24 atoms, and those with Pr, Nd or a noble gas.", "properties": {"valence offset": {"bar": "missed, with a mean error in a change of 0.92 eV, against a bar of 0.35 and 1.76 for predicting no change", "least_change_taken_as_resolved": "0.95 eV"}, "conduction offset": {"bar": "missed, with a mean error in a change of 0.70 eV, against a bar of 0.35 and 1.42 for predicting no change", "least_change_taken_as_resolved": "0.95 eV"}}}, "known_limit": "Our DFT code often warns that a k-mesh, which is shifted off Γ, lacks the crystal's symmetry. For 107 bulk crystals with that warning, the HSE06 gaps were within 0.1 eV of VASP's. Its effect on the slabs is untested.", "warnings": ["Nothing tests how far the two crystals would react in time, or whether this interface could be grown. Other faces, endings or oxygen contents can give very different values."], "caution": "Some of these results are doubtful; see the notes after them.", "substrate": {"formula": "ZnSe", "space_group": "F-43m", "lattice_lengths_A": [5.645, 5.645, 5.645], "face": "(100)", "cells_in_the_ending": 2, "outer_planes_before_relaxing": "Zn, Se₂ at 1.4 Å, Zn₂ at 2.8 Å", "on_the_relaxed_bare_face": "each element's outermost atom lies at a depth of 0.0 Å for Zn and 0.1 Å for Se", "hse06_gap_eV": 2.34, "r2scan_rvv10_gap_without_spin_orbit_coupling_eV": 1.87, "spin_orbit_coupling_included": true, "bare_ionisation_energy_eV": 5.84, "bare_electron_affinity_eV": 3.5}, "film": {"formula": "YN", "space_group": "Fm-3m", "lattice_lengths_A": [4.887, 4.887, 4.887], "face": "(100)", "cells_in_the_ending": 1, "outer_planes_before_relaxing": "YN, YN at 2.4 Å", "on_the_relaxed_bare_face": "each element's outermost atom lies at a depth of 0.0 Å for Y and 0.0 Å for N", "note": "The lattice lengths are the unstrained crystal's, and the bare levels the strained film's.", "hse06_gap_eV": 1.06, "r2scan_rvv10_gap_without_spin_orbit_coupling_eV": 0.55, "spin_orbit_coupling_included": true, "bare_ionisation_energy_eV": 4.4, "bare_electron_affinity_eV": 3.34}, "fit": "5 cells of YN(100) on 4 of ZnSe(100), with [031] along [01-1], in 63.7 Å² and 156 atoms; the film is strained by +3.3% and +3.3% in the plane and −1.3% along its normal", "values": {"valence_offset_eV": -0.14, "conduction_offset_eV": -1.41, "work_of_separation_J_per_m2": 1.12, "shortest_distance_across_A": 1.96, "interface_dipole_eV": -1.57, "alignment": "between types I and II, as the two valence edges are nearly level"}, "standard_errors": {}, "definitions": {"valence_offset_eV": "The film's valence edge less the substrate's.", "conduction_offset_eV": "The film's conduction edge less the substrate's.", "work_of_separation_J_per_m2": "The energy to part the interface into two relaxed slabs, with the film still strained.", "shortest_distance_across_A": "The shortest distance between an atom of the substrate and one of the film.", "interface_dipole_eV": "How far joining raises the film's levels against the substrate's, from where a common vacuum level puts them."}, "search": ["the learned potential PET-MAD, with D3's dispersion, relaxed 32 placings of 2 pairs of endings, and has a work of separation of 1.19 J/m² for this one", "ZnSe(100) is made neutral by a partly filled outer plane, and ends, before relaxing and in 2 cells of its face, in Zn, Se₂ at 1.4 Å, Zn₂ at 2.8 Å", "YN ends, before relaxing and in one cell of its face, in YN, YN at 2.4 Å"], "other_endings": ["in the same DFT with ZnSe ending in Se, Zn₂ at 1.4 Å, Se₂ at 2.8 Å, which ranks 1.09 J/m² behind: valence offset +1.87 eV, conduction offset +0.59 eV, dipole −0.97 eV and work of separation 0.33 J/m², with a bare ionisation energy of 7.24 eV for ZnSe and Y–Se nearest across (its joined cell's furthest atom, of Zn, moved 0.59 Å; less sure, for charge in r²SCAN's own bands)"], "bonding": "shortest distance across 1.96 Å (N–Zn, the film's atom first); contacts within 1.17 times their covalent radii and 0.7 Å of both atoms' shortest: N–Zn 3.1 per nm² at 1.96 Å, Y–Se 9.4 per nm² at 3.00–3.51 Å", "structure": {"cell_A": [[0.0, 7.983, 0.0], [-7.983, 0.0, 0.0], [0.0, 0.0, 56.0]], "symbols": "Zn Se Se Zn Zn Se Se Zn Zn Se Se Zn Zn Se Se Zn Zn Se Se Zn Zn Se Se Zn Zn Se Se Zn Zn Se Se Zn Zn Se Se Zn Zn Se Se Zn Zn Se Se Zn Zn Se Se Zn Zn Se Se Zn Zn Se Se Zn Y N Y N Y N Y N Y N Y N Y N Y N Y N Y N Y N Y N Y N Y N Y N Y N Y N Y N Y N Y N Y N Y N Y N Y N Y N Y N Y N Y N Y N Y N Y N Y N Y N Y N Y N Y N Y N Y N Y N Y N Y N Y N Y N Y N Y N Y N Y N Y N Y N Y N", "substrate_atoms": 56, "positions_from_the_learned_potential_A": [[-5.99, 2.0, 7.18], [-0.25, 2.0, 7.3], [-7.75, 5.99, 7.3], [-4.0, 3.99, 8.77], [-0.0, 3.99, 8.77], [-5.99, 3.98, 10.19], [-2.0, 4.0, 10.19], [-5.99, 2.0, 11.61], [-5.99, 5.99, 11.61], [-0.0, 2.0, 13.02], [-0.0, 5.99, 13.02], [-3.99, 3.99, 14.43], [0.0, 3.99, 14.43], [-5.99, 3.99, 15.84], [-2.0, 3.99, 15.84], [-2.0, 5.99, 17.25], [-2.0, 2.0, 17.25], [0.0, 2.0, 18.66], [0.0, 5.99, 18.66], [-3.95, 3.99, 20.06], [-0.03, 4.0, 20.06], [-5.98, 4.01, 21.41], [-1.99, 4.02, 21.55], [-1.99, 5.99, 23.04], [-2.0, 1.99, 22.92], [-7.91, 1.64, 24.24], [-7.86, 5.8, 24.4], [-7.12, 3.65, 25.24], [-2.0, 5.99, 7.18], [-4.24, 5.99, 7.3], [-3.75, 2.0, 7.3], [-0.0, 7.98, 8.77], [-4.0, 0.0, 8.77], [-2.0, 7.97, 10.19], [-5.99, 0.01, 10.19], [-2.0, 5.99, 11.61], [-2.0, 2.0, 11.61], [-3.99, 5.99, 13.02], [-3.99, 2.0, 13.02], [0.0, 0.0, 14.43], [-3.99, 0.0, 14.43], [-2.0, 7.98, 15.84], [-5.99, 0.0, 15.84], [-5.99, 2.0, 17.25], [-5.99, 5.99, 17.25], [-3.99, 5.99, 18.66], [-3.99, 2.0, 18.66], [-0.03, 0.0, 20.06], [-3.95, 7.98, 20.06], [-1.99, 7.95, 21.55], [-5.98, 7.95, 21.4], [-5.98, 1.99, 22.73], [-5.98, 5.98, 22.83], [-4.1, 6.17, 24.4], [-4.07, 2.34, 24.25], [-4.88, 0.33, 25.23], [-6.8, 3.58, 48.82], [-4.41, 2.78, 48.8], [-1.21, 4.38, 46.49], [-6.8, 3.58, 46.5], [-6.8, 3.58, 44.07], [-7.6, 1.19, 44.07], [-4.4, 2.79, 41.66], [-6.8, 3.58, 41.66], [-6.8, 3.58, 39.24], [-6.0, 5.98, 39.24], [-1.21, 4.38, 36.83], [-6.8, 3.58, 36.83], [-6.8, 3.58, 34.42], [-7.6, 1.19, 34.42], [-1.21, 4.38, 32.01], [-6.8, 3.58, 32.01], [-6.8, 3.56, 29.55], [-6.0, 5.98, 29.52], [-1.31, 4.4, 27.26], [-6.74, 3.66, 27.15], [-3.61, 5.18, 48.82], [-1.22, 4.38, 48.8], [-6.0, 5.98, 46.49], [-3.61, 5.18, 46.5], [-3.61, 5.18, 44.07], [-4.4, 2.79, 44.07], [-1.21, 4.38, 41.66], [-3.61, 5.18, 41.66], [-3.61, 5.18, 39.24], [-2.81, 7.58, 39.24], [-6.0, 5.98, 36.83], [-3.61, 5.18, 36.83], [-3.61, 5.18, 34.42], [-4.4, 2.79, 34.42], [-6.0, 5.98, 32.01], [-3.61, 5.18, 32.01], [-3.64, 5.2, 29.62], [-2.85, 7.58, 29.57], [-6.01, 5.98, 27.15], [-3.52, 5.09, 27.38], [-5.2, 0.39, 48.82], [-2.81, 7.57, 48.8], [-7.59, 1.19, 46.49], [-5.21, 0.39, 46.5], [-5.2, 0.39, 44.07], [-6.0, 5.98, 44.07], [-2.81, 7.58, 41.66], [-5.2, 0.39, 41.66], [-5.2, 0.39, 39.24], [-4.4, 2.79, 39.24], [-7.6, 1.19, 36.83], [-5.2, 0.39, 36.83], [-5.2, 0.39, 34.42], [-6.0, 5.98, 34.42], [-7.6, 1.19, 32.01], [-5.2, 0.39, 32.01], [-5.21, 0.41, 29.55], [-4.43, 2.76, 29.57], [-7.71, 1.12, 27.19], [-5.26, 0.33, 27.15], [-2.01, 1.98, 48.82], [-7.6, 1.19, 48.8], [-4.4, 2.79, 46.49], [-2.02, 1.99, 46.5], [-2.01, 1.99, 44.07], [-2.81, 7.58, 44.07], [-7.6, 1.19, 41.66], [-2.01, 1.99, 41.66], [-2.01, 1.99, 39.24], [-1.21, 4.38, 39.24], [-4.4, 2.79, 36.83], [-2.01, 1.99, 36.83], [-2.01, 1.99, 34.42], [-2.81, 7.58, 34.42], [-4.4, 2.79, 32.01], [-2.01, 1.99, 32.01], [-2.01, 1.98, 29.61], [-1.17, 4.38, 29.58], [-4.29, 2.85, 27.19], [-2.01, 2.01, 27.33], [-0.41, 6.77, 48.82], [-6.01, 5.98, 48.8], [-2.8, 7.58, 46.49], [-0.42, 6.78, 46.5], [-0.41, 6.78, 44.07], [-1.21, 4.38, 44.07], [-6.0, 5.98, 41.66], [-0.41, 6.78, 41.66], [-0.41, 6.78, 39.24], [-7.6, 1.19, 39.24], [-2.81, 7.58, 36.83], [-0.41, 6.78, 36.83], [-0.41, 6.78, 34.42], [-1.21, 4.38, 34.42], [-2.81, 7.58, 32.01], [-0.41, 6.78, 32.01], [-0.38, 6.75, 29.62], [-7.57, 1.22, 29.57], [-2.72, 7.52, 27.26], [-0.5, 6.88, 27.38]], "relaxed_positions_A": [[-5.99, 2.0, 7.18], [-0.25, 2.0, 7.3], [-7.75, 5.99, 7.3], [-4.0, 3.99, 8.77], [-0.0, 3.99, 8.77], [-5.99, 3.98, 10.19], [-2.0, 4.0, 10.19], [-5.99, 2.0, 11.61], [-5.99, 5.99, 11.61], [0.0, 2.0, 13.02], [0.0, 5.99, 13.02], [-3.99, 3.99, 14.43], [0.0, 3.99, 14.43], [-5.99, 3.99, 15.84], [-2.0, 3.99, 15.84], [-2.0, 5.99, 17.25], [-2.0, 2.0, 17.25], [0.0, 2.0, 18.66], [0.0, 5.99, 18.66], [-3.95, 3.99, 20.07], [-0.04, 4.0, 20.07], [-5.99, 4.01, 21.4], [-1.99, 4.02, 21.55], [-2.0, 5.99, 23.05], [-2.0, 1.99, 22.94], [-7.9, 1.64, 24.24], [-7.86, 5.81, 24.4], [-7.11, 3.66, 25.25], [-2.0, 5.99, 7.18], [-4.24, 5.99, 7.3], [-3.75, 2.0, 7.3], [-0.0, 7.98, 8.77], [-4.0, 0.0, 8.77], [-2.0, 7.97, 10.19], [-5.99, 0.01, 10.19], [-2.0, 5.99, 11.61], [-2.0, 2.0, 11.61], [-3.99, 5.99, 13.02], [-3.99, 2.0, 13.02], [0.0, 0.0, 14.43], [-3.99, 0.0, 14.43], [-2.0, 7.98, 15.84], [-5.99, 0.0, 15.84], [-5.99, 2.0, 17.25], [-5.99, 5.99, 17.25], [-3.99, 5.99, 18.66], [-3.99, 2.0, 18.66], [-0.04, 0.0, 20.07], [-3.95, 7.97, 20.07], [-2.0, 7.96, 21.55], [-5.98, 7.96, 21.4], [-5.99, 1.99, 22.73], [-5.99, 5.98, 22.83], [-4.11, 6.16, 24.4], [-4.08, 2.34, 24.25], [-4.88, 0.32, 25.25], [-6.8, 3.58, 48.82], [-4.41, 2.78, 48.8], [-1.21, 4.38, 46.49], [-6.8, 3.58, 46.5], [-6.8, 3.58, 44.07], [-7.6, 1.19, 44.07], [-4.4, 2.78, 41.66], [-6.8, 3.58, 41.66], [-6.8, 3.58, 39.24], [-6.0, 5.98, 39.24], [-1.21, 4.38, 36.83], [-6.8, 3.58, 36.83], [-6.8, 3.58, 34.42], [-7.6, 1.19, 34.42], [-1.21, 4.38, 32.01], [-6.8, 3.58, 32.01], [-6.8, 3.56, 29.57], [-6.0, 5.98, 29.54], [-1.31, 4.41, 27.28], [-6.73, 3.65, 27.17], [-3.61, 5.17, 48.82], [-1.22, 4.38, 48.8], [-6.0, 5.98, 46.49], [-3.61, 5.18, 46.5], [-3.61, 5.18, 44.07], [-4.4, 2.78, 44.07], [-1.21, 4.38, 41.66], [-3.61, 5.18, 41.66], [-3.61, 5.18, 39.24], [-2.81, 7.57, 39.24], [-6.0, 5.98, 36.83], [-3.61, 5.18, 36.83], [-3.61, 5.18, 34.42], [-4.4, 2.78, 34.42], [-6.0, 5.98, 32.01], [-3.61, 5.18, 32.01], [-3.64, 5.2, 29.63], [-2.85, 7.58, 29.59], [-6.01, 5.98, 27.17], [-3.5, 5.09, 27.4], [-5.2, 0.38, 48.82], [-2.81, 7.57, 48.8], [-7.59, 1.19, 46.49], [-5.21, 0.39, 46.5], [-5.2, 0.39, 44.07], [-6.0, 5.98, 44.07], [-2.81, 7.57, 41.66], [-5.2, 0.39, 41.66], [-5.2, 0.39, 39.24], [-4.4, 2.78, 39.24], [-7.6, 1.19, 36.83], [-5.2, 0.39, 36.83], [-5.2, 0.39, 34.42], [-6.0, 5.98, 34.42], [-7.6, 1.19, 32.01], [-5.2, 0.39, 32.01], [-5.21, 0.42, 29.57], [-4.43, 2.76, 29.58], [-7.72, 1.12, 27.2], [-5.26, 0.33, 27.17], [-2.01, 1.98, 48.82], [-7.6, 1.18, 48.8], [-4.4, 2.78, 46.49], [-2.01, 1.98, 46.5], [-2.01, 1.99, 44.07], [-2.81, 7.57, 44.07], [-7.6, 1.19, 41.66], [-2.01, 1.99, 41.66], [-2.01, 1.99, 39.24], [-1.21, 4.38, 39.24], [-4.4, 2.78, 36.83], [-2.01, 1.99, 36.83], [-2.01, 1.99, 34.42], [-2.81, 7.57, 34.42], [-4.4, 2.78, 32.01], [-2.01, 1.99, 32.01], [-2.01, 1.98, 29.62], [-1.17, 4.38, 29.59], [-4.28, 2.85, 27.2], [-2.0, 2.0, 27.35], [-0.41, 6.77, 48.82], [-6.01, 5.97, 48.8], [-2.8, 7.57, 46.49], [-0.42, 6.77, 46.5], [-0.41, 6.78, 44.07], [-1.21, 4.38, 44.07], [-6.0, 5.98, 41.66], [-0.41, 6.78, 41.66], [-0.41, 6.78, 39.24], [-7.6, 1.19, 39.24], [-2.81, 7.57, 36.83], [-0.41, 6.78, 36.83], [-0.41, 6.78, 34.42], [-1.21, 4.38, 34.42], [-2.81, 7.57, 32.01], [-0.41, 6.78, 32.01], [-0.38, 6.75, 29.63], [-7.57, 1.22, 29.58], [-2.71, 7.51, 27.28], [-0.51, 6.88, 27.4]], "largest_force_eV_per_A": 0.026}, "notes_on_the_results": {"warnings": ["ZnSe's bare levels, and so the dipole, are those of its partly filled plane, and may be far from a real surface's. So may the line-up, where the crystals hardly bond.", "In the slab of YN, the elements' potentials have shifted from the bulk's by amounts that differ by 0.26 eV, and their mean places its edges.", "Alone, the slab of ZnSe has rearranged, moving an atom of Zn by 1.2 Å. Its bare levels are that slab's, and the work is measured against it."]}, "run_times": ["structure search with the learned potential PET-MAD and D3 (156 atoms): 189 s on 16 vCPUs (Intel Xeon).", "r²SCAN+rVV10 potentials and edges of a bulk crystal in our DFT code, 2 runs (2 atoms): 4 to 5 s each on 16 vCPUs (AMD EPYC, Intel Xeon).", "HSE06 band edges of a bulk crystal in our DFT code, 2 runs (2 atoms): 5 to 6 s each on 16 vCPUs (AMD EPYC).", "r²SCAN+rVV10 relaxation of a slab in our DFT code, 5 runs (56 to 156 atoms): 47 to 588 s each on 16 vCPUs (AMD EPYC).", "r²SCAN+rVV10 single point of a slab in our DFT code, 5 runs (56 to 156 atoms): 51 to 579 s each on 16 vCPUs (AMD EPYC, Intel Xeon)."]}